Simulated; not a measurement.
{"property": "nucleation of a metal on a surface: a small cluster, flat against heaped", "metal": "Mo", "atoms": 6, "substrate": "Mo(110)", "series": ["Mo clusters on Mo(110), by the number of atoms", "Clusters of 6 atoms on Mo(110), by the metal", "Clusters of 6 Mo atoms, by the substrate"], "slab": "The slab was cut from the bulk crystal, and its lowest 48 atoms are held. Its cell has 96 atoms.", "method": "Plane-wave PAW DFT, with a dipole correction, a 3×3 k-mesh and 0.15 eV of Gaussian smearing, from which the energies are extrapolated to none. r²SCAN+rVV10 (cutoff 450 eV) chose the structures. RPBE (420 eV) and PBEsol (420 eV) relaxed those again wherever they give a value, with no wider search. Each of these has its own lattice constant. In the DFT code each final energy had a search for lower electronic states with collinear spins, which doesn't try every magnetic order. There is no spin–orbit, zero-point or thermal term, and no vibrations were calculated. The free atom is in each method's lowest state, which needn't be the real atom's.", "search": "The learned potentials PET-MAD-S v1.6.0 and PET-OMat-S v1.0.0 (with D3) relaxed 200 random, grown and altered starts, and any that split or came within 4.3 Å of its periodic image was dropped. r²SCAN+rVV10 at 450 eV on a 2×2 k-mesh shifted off Γ began to relax 19 of their low structures, and went on with 6, of which 3 had the full settings. A potential also chose some of the relaxations' steps, but every structure here ends on DFT's own forces (at most 0.06 eV/Å, or 0.08 in the other relaxed methods).", "definitions": "A cluster is heaped if an atom sits on top of others, or stands over 1.2 Å above one and clearly further from the slab, so an upright one counts. Any other is called flat, and can be tilted, puckered or even three-dimensional. Either may be a saddle. One under which a bond of the slab has parted counts apart, as reacted. Reactions, alloying and defects weren't searched for. But for their difference, the energies are of the lower of flat and heaped, and a positive binding is a gain.", "known_errors": "This method missed our own marks against measurements. In r²SCAN+rVV10, dimers' binding on metals had a median error of 47% (0.09 eV; always guessing the measured median gives 34%), too strong in 6 of 14, with the right sign in 10 of 11 changes over 0.1 eV. Lone atoms' binding, nearly all on metals, had a median error of 26% (0.53 eV; always guessing the measured median gives 15%), too strong in 21 of 26, with the right sign in 48 of 62 changes over 0.1 eV. Whether the flat cluster of six is the lower gave the observed wetting in 50 of 59 pairs, and wrongly said 'wets' in 9 and 'does not wet' in 0, while guessing that metals alone are wetted gets 50. No nitride, silica or passivated face was among these. A search of twice the effort from another seed, on 25 random pairs of this sort, ended over 0.1 eV lower for 8 of 129 structures and as much higher for 1 (by at most 1.2 eV, or 11% of that one's binding against free atoms). It found 6 forms that the first hadn't, and missed 3. With a denser mesh (and a metal one layer thicker) or a wider sheet, the binding per atom of 12 clusters of four against free atoms moved by at most 0.09 eV (2%). Heaped less flat moved by at most 0.11 eV (10% of its mean size), but for one case whose new search missed the lowest heap, by 2.0 eV.", "energies_eV": {"heaped less flat, for the whole cluster (positive if flat is lower)": {"r²SCAN+rVV10": 2.0, "RPBE": 1.8, "PBEsol": 2.0}, "binding per atom, against lone adatoms": {"r²SCAN+rVV10": 0.48, "RPBE": 0.41, "PBEsol": 0.55}, "binding of the last atom, against a lone adatom": {"r²SCAN+rVV10": 0.91, "RPBE": 0.76, "PBEsol": 1.01}, "energy per atom over the bulk metal": {"r²SCAN+rVV10": 0.65, "RPBE": 0.53, "PBEsol": 0.65}, "binding per atom, against free atoms": {"r²SCAN+rVV10": 5.33, "RPBE": 5.12, "PBEsol": 6.47}, "binding against two clusters, of 4 and 2 atoms": {"r²SCAN+rVV10": 0.88, "RPBE": 0.72, "PBEsol": 0.96}, "binding against two clusters, of 3 and 3 atoms": {"r²SCAN+rVV10": 1.28, "RPBE": 1.0, "PBEsol": 1.39}}, "agreement_on_the_sign": {"heaped less flat, for the whole cluster (positive if flat is lower)": "all 3 methods agree", "binding per atom, against lone adatoms": "all 3 methods agree"}, "structures_in_r²SCAN+rVV10": {"surface_cell_ang": [[10.89, -7.7], [7.26, 10.27]], "flat": {"shape": "planar", "raised_atoms": 0, "distances_between_neighbours_ang": [2.49, 2.53, 2.53, 2.64, 2.65, 2.71, 2.72, 3.05, 3.06], "each_atom's_nearest_in_the_slab_ang": ["Mo 2.57, Mo 2.60, Mo 2.94", "Mo 2.47, Mo 2.51", "Mo 2.51, Mo 2.56", "Mo 2.57, Mo 2.60, Mo 2.94", "Mo 2.47, Mo 2.51", "Mo 2.51, Mo 2.57"], "heights_over_the_clean_slab's_highest_atom_but_H_ang": [2.09, 2.04, 2.03, 2.08, 2.04, 2.03], "largest_move_of_a_slab_atom_but_H_ang": 0.12, "bader_charge_e": -0.57, "atoms'_Hirshfeld_moments_muB": [0.0, 0.0, 0.0, 0.0, 0.0, 0.0], "moment_of_the_cell_muB": 0.0, "work_function_eV": 4.11, "binding_within_the_cluster_lifted_off_and_frozen_eV": 10.83, "binding_of_that_frozen_cluster_to_the_slab_eV": 21.17, "distance_to_its_periodic_image_ang": 7.1, "atoms_from_its_middle_ang": ["Mo -0.38 1.18 0.03", "Mo -3.10 1.16 -0.01", "Mo -2.26 -1.22 -0.02", "Mo 0.39 -1.19 0.03", "Mo 3.10 -1.16 -0.01", "Mo 2.26 1.23 -0.02"], "nearest_slab_atoms_ang": ["Mo -4.12 0.02 -1.95", "Mo 4.12 -0.02 -1.95", "Mo -2.28 2.55 -1.93", "Mo 2.28 -2.56 -1.93", "Mo -1.35 -0.01 -2.03", "Mo 1.35 0.01 -2.03", "Mo -3.18 -2.55 -2.02", "Mo 3.18 2.55 -2.02", "Mo 0.45 2.61 -1.98", "Mo -0.45 -2.61 -1.98", "Mo -5.03 2.59 -1.99", "Mo 5.03 -2.59 -1.99"]}, "heaped": {"shape": "three-dimensional", "raised_atoms": 1, "distances_between_neighbours_ang": [2.32, 2.34, 2.49, 2.57, 2.65, 2.95, 2.98, 3.02, 3.16], "each_atom's_nearest_in_the_slab_ang": ["Mo 2.43, Mo 2.65", "Mo 2.46, Mo 2.57", "Mo 2.40, Mo 2.50", "Mo 2.52, Mo 2.52, Mo 2.88", "Mo 2.43, Mo 2.64", "Mo 3.01"], "heights_over_the_clean_slab's_highest_atom_but_H_ang": [1.99, 2.07, 1.98, 2.06, 1.99, 3.23], "largest_move_of_a_slab_atom_but_H_ang": 0.23, "bader_charge_e": -0.36, "atoms'_Hirshfeld_moments_muB": [0.0, 0.0, 0.0, 0.0, 0.0, 0.0], "moment_of_the_cell_muB": 0.0, "work_function_eV": 3.96, "binding_within_the_cluster_lifted_off_and_frozen_eV": 9.59, "binding_of_that_frozen_cluster_to_the_slab_eV": 20.41, "distance_to_its_periodic_image_ang": 6.7, "atoms_from_its_middle_ang": ["Mo 0.65 2.28 -0.23", "Mo 1.37 -0.80 -0.15", "Mo 2.35 -3.17 -0.24", "Mo -2.30 1.96 -0.16", "Mo -1.57 -0.97 -0.23", "Mo -0.50 0.70 1.01"], "nearest_slab_atoms_ang": ["Mo 3.27 -1.97 -2.10", "Mo 1.46 3.22 -2.32", "Mo -2.26 -2.02 -2.31", "Mo 0.45 -1.99 -2.09", "Mo 1.42 -4.48 -2.16", "Mo -3.16 0.60 -2.10", "Mo -1.31 3.21 -2.10", "Mo 2.31 0.59 -2.09", "Mo -0.43 0.63 -2.00", "Mo -4.03 3.16 -2.12", "Mo 4.17 -4.53 -2.13"]}}, "lone_adatom": {"binding_against_the_free_atom_eV": {"r²SCAN+rVV10": 4.85, "RPBE": 4.71, "PBEsol": 5.93}, "in_r²SCAN+rVV10": {"each_atom's_nearest_in_the_slab_ang": ["Mo 2.39, Mo 2.39"], "heights_over_the_clean_slab's_highest_atom_but_H_ang": [1.81], "largest_move_of_a_slab_atom_but_H_ang": 0.11, "bader_charge_e": -0.11, "atoms'_Hirshfeld_moments_muB": [0.0], "moment_of_the_cell_muB": 0.0, "work_function_eV": 4.47}}, "free_atom's_unpaired_electrons": {"r²SCAN+rVV10": 6.0, "RPBE": 6.0, "PBEsol": 6.0}, "bulk_metal_cohesive_energy_eV": {"r²SCAN+rVV10": 5.99, "RPBE": 5.65, "PBEsol": 7.12}, "clean_slab_in_r²SCAN+rVV10": {"work_function_eV": 4.75}, "other_runs": "Those of the lone adatom, the clean slab and the other references are in this pair's record of two atoms, and each smaller cluster's in its own.", "run_times": ["search for a cluster's structures on the learned potential PET-MAD-S v1.6.0 (102 atoms): 363 s on 8 vCPUs (Intel Xeon).", "search for a cluster's structures on the learned potential PET-OMat-S v1.0.0 (102 atoms): 679 s on 8 vCPUs (AMD EPYC).", "r²SCAN+rVV10 points of a first look at a cluster (first steps chosen on PET-MAD-S v1.6.0, corrected to them), in the DFT code, 11 runs (102 atoms): 295 to 680 s each on 16 vCPUs (AMD EPYC, Intel Xeon).", "r²SCAN+rVV10 points of a first look at a cluster (first steps chosen on PET-OMat-S v1.0.0, corrected to them), in the DFT code, 8 runs (102 atoms): 378 to 1,257 s each on 16 vCPUs (AMD EPYC, Intel Xeon).", "r²SCAN+rVV10 points that relax a cluster (first steps chosen on PET-MAD-S v1.6.0, corrected to them), in the DFT code, 4 runs (102 atoms): 96 to 328 s each on 8 vCPUs (AMD EPYC).", "r²SCAN+rVV10 points that relax a cluster (first steps chosen on PET-OMat-S v1.0.0, corrected to them), in the DFT code, 2 runs (102 atoms): 425 to 543 s each on 8 vCPUs (AMD EPYC).", "r²SCAN+rVV10 points that relax a cluster, with the search for lower states (first steps chosen on PET-MAD-S v1.6.0, corrected to them), in the DFT code, 3 runs (102 atoms): 828 to 950 s each on 32 vCPUs (AMD EPYC, Intel Xeon).", "RPBE points that relax a cluster, with the search for lower states (first steps chosen on PET-MAD-S v1.6.0, corrected to them), in the DFT code, 2 runs (102 atoms): 330 to 406 s each on 32 vCPUs (AMD EPYC).", "PBEsol points that relax a cluster, with the search for lower states (first steps chosen on PET-MAD-S v1.6.0, corrected to them), in the DFT code, 2 runs (102 atoms): 217 to 309 s each on 32 vCPUs (AMD EPYC).", "r²SCAN+rVV10 single points of a cluster lifted off its slab, with the search for lower states, in the DFT code, 2 runs (6 atoms): 315 to 381 s each on 8 vCPUs (AMD EPYC, Intel Xeon)."]}